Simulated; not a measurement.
{"film": "amorphous Ga–Zn oxide (Ga:Zn = 1:5)", "defect": "an oxygen vacancy", "series": "Oxygen vacancies in amorphous Ga–Zn oxide (Ga:Zn = 1:5), from site to site", "method": "Plane-wave PAW DFT in our DFT code, at the one k-point (¼, ¼, ¼) and at the film's own fixed lattice. r²SCAN found the structures, with the middle of a smooth cutoff at 330 eV in the searches and then at 540 eV. HSE06, DD-PBE0 and HISS are single points at those structures, at 510 eV. DD-PBE0 has 1/ε∞ = 0.288 of exact exchange, by the film's calculated ε∞, and HISS is a double range-separated hybrid. An even number of electrons was relaxed without spin, and then tested for a lower magnetic state in r²SCAN, but in the hybrids only at saddles with a narrow gap. \"HSE06, relaxed\" is no single point, but has each structure converged again in HSE06. At each charge DFT relaxed starting structures about the site, and for a full shell that stayed there a learned potential proposed more. The lowest form at the site was taken, which needn't be the lowest in the cell. Where hops were searched, it then settled, step by step, into any lower minimum that it reaches with its electrons kept, either over less than 0.2 eV or, if that minimum is no hop away, by a way no higher than its lowest hop. Values are for the settled form unless they say otherwise. A vacancy lies at that O site of the perfect film which is left over when all O are matched to those by the least movement, so it can move while trapped electrons stay on some of the same metals. An ionised one often settles at another site, and its main level then includes that move. Annealing, which wasn't done, would let an ionised one find lower sites and the glass close up further about it, and so raise its levels. A hop moves an O or H by over 1.5 Å to another site, or changes what an H is bonded to. It keeps any trapped electrons at every minimum and saddle on its way, and in r²SCAN has a barrier back of at least 0.15 eV. Its barrier is r²SCAN's highest saddle over the start, with no zero-point energy or correction for images. Where it has several, those within 0.1 eV of that one were tested too, and some lower ones, as where its prefactor is large. Its rate adds the waiting time over any of them that lengthens the wait by a quarter or more in some method. An untested one may still be the slowest. A rate is along that one way, and counts no time in any minimum but the start. A hop's end may fall further. A single hop may be undone, so these aren't the activation energies of diffusion. Climbing-image nudged elastic bands (NEBs) ran towards the likeliest neighbouring minima. A saddle was sought at each hump, and any that converged was relaxed down both sides, until saddles, or NEBs with no hump, joined the two ends, or a few rounds had run. The lowest hops found are given, with each sort of end in turn. Rates are from harmonic transition-state theory with quantum modes and no thermal expansion, times Skodje and Truhlar's tunnelling factor for a parabolic barrier. A prefactor is one saddle's rate divided by exp(−barrier/kT), so it includes the zero-point energy, which the barrier leaves out. Every method's rate has r²SCAN's prefactor, in which any other mode within 15 cm⁻¹ of zero counts as 15. The modes are the whole cell's, at the lower cutoff. Structures and charges are r²SCAN's. In, Ga and Zn count as bonded to O within 2.65, 2.35 and 2.5 Å, and to H within 2.45, 2.2 and 2.25. A bond to O is broken or made if it passes that by 0.15 Å on both sides. Coordinates are in Å from the O, the vacant site, the H or the middle of two H.", "film's_making": "The film is modelled by 7 cubic, periodic and stoichiometric cells of 150 atoms, with no surface and no hydrogen of their own. A learned potential cooled each from a melt, at 30 K/ps from 1,900 to 700 K, at no pressure. Most compositions were cooled more slowly, but those like this one then tend to crystallise. 1 more of this film's cells was dropped for beginning to crystallise. r²SCAN relaxed the cells to zero pressure, though a cube keeps a shear stress of about 1 GPa, and aged them: it put a vacancy (neutral, and +2) or a proton at each O, or a hydride beside each metal atom, relaxed, undid that and relaxed again, and kept any form that was over 0.04 eV lower with no O–O or metal–metal bond. A wider search can still find lower ones. A sputtered or ALD film isn't made so, and its structure may differ.", "known_errors": "At 34 sites r²SCAN's search was repeated with twice the effort and another seed. Of their 50 lowest barriers, 37 stayed within 0.05 eV. The rest moved by a median of 24%, and three several-fold, mostly as the defect began in another form. At the full cutoff and with opposite finite differences, 12 hops' r²SCAN prefactors moved by 0.08 of a decade (root mean square; 20%), but the harmonic approximation itself wasn't tested. Converged again in cells eight times as large, in r²SCAN at the lower cutoff, 61 barriers moved by 0.10 eV (root mean square; 12% of their mean), and most where the defect rearranges the film widely. Nine more had saddles whose filled level lay over r²SCAN's conduction edge or within 0.3 eV of it, and at least four of those ionised. Even with their electrons kept at the defect, the nine fell by 25% on average (17% in HSE06 at those structures), and two by over 75%. At the same structures, 31 r²SCAN barriers differed in VASP by 0.05 eV (root mean square; 6%). Against the RPA at the same structures, 36 barriers of defects with H were on average 12% lower in r²SCAN, and 7 to 8% in HSE06 and DD-PBE0, while HISS's scattered by 12%. For 24 of bare vacancies, the root mean square difference was 5% in HSE06 and DD-PBE0, 10% in r²SCAN and 14% in HISS. ", "lab_check": "We found no measured barrier or rate that is known to be this defect's, so these values are unchecked. Models of films' anneals and transistors' drift that were built on like calculations have missed their tests against measurements.", "cell": {"atoms": "Ga12 Zn60 O78", "side_Å": 12.43, "film's_density_g/cm³": 5.27}, "site": "cell 1, site 76 (Zn4), an O that was chosen at random, apart from its cell's others", "charges": [{"charge": "+2", "start": {"vacant_O_site_in_the_perfect_film": {"its_metals_(and_how_many_O_each_has)": "Zn at 1.89 Å (3 O), Zn at 1.94 Å (4 O), Zn at 1.96 Å (4 O), Zn at 2.19 Å (5 O)", "Bader_charge_e": -1.26, "electron's_potential_energy_over_the_mean_at_O_eV": -0.08}}, "search": "11 relaxations at neighbouring places, 46 NEBs and 43 saddles", "hops": [{"hop": "the vacancy moves", "saddles_on_the_way": 6, "film's_change": {"furthest_move": "O by 4.19 Å", "move_over_0.5_Å": "7 O and 8 Zn", "bonds_broken": "9 Zn–O", "bonds_made": "9 Zn–O"}, "saddle": {"its_unstable_mode_moves_most": "O", "moving_O's_metals": "Zn at 1.77 Å (3 O), Zn at 1.86 Å (4 O), Zn at 1.97 Å (4 O)", "atoms_within_3.5_Å_of_the_moving_O_xyz": "O 0.00 0.00 0.00; Zn 0.65 -0.93 1.36; Zn 0.01 -0.58 -1.77; Zn -1.47 1.30 -0.04; O -0.72 1.42 -2.04; O 0.82 2.55 0.52; Zn 1.08 2.12 -1.38; O 0.28 0.49 2.78; O -1.03 -2.31 -1.46; O -2.69 0.68 1.31; Ga 1.35 1.86 2.08; O 1.51 -1.84 -2.21; Zn -1.60 1.23 2.79", "imaginary_wavenumber_cm⁻¹": 46}, "end": {"metals_about_the_emptied_site": "Zn3"}, "end_over_the_start_eV": {"r²SCAN": -0.15, "HSE06": -0.14, "DD-PBE0": -0.1, "HISS": 0.06, "HSE06, relaxed": -0.13}, "barrier_eV": {"r²SCAN": 0.7, "HSE06": 0.83, "DD-PBE0": 0.88, "HISS": 1.09, "HSE06, relaxed": 0.83}, "barrier's_range_across_methods": {"eV": 0.39, "percent_of_their_mean": 46}, "zero-point_change_eV": -0.11, "other_saddles_that_slow_it": [{"over_r²SCAN's_highest_eV": {"r²SCAN": -0.02, "HSE06": -0.04, "DD-PBE0": -0.04, "HISS": -0.03}, "imaginary_wavenumber_cm⁻¹": 76, "zero-point_change_eV": -0.1, "prefactor_THz": {"100 °C": 1500.0, "250 °C": 1000.0, "400 °C": 860.0}}], "rates": {"100 °C": {"prefactor_THz": 1300.0, "log10_of_the_rate_per_second": {"r²SCAN": 5.6, "HSE06": 3.8, "DD-PBE0": 3.1, "HISS": 0.2, "HSE06, relaxed": 3.8}, "range_in_decades": 5.3}, "250 °C": {"prefactor_THz": 860.0, "log10_of_the_rate_per_second": {"r²SCAN": 8.1, "HSE06": 6.8, "DD-PBE0": 6.3, "HISS": 4.3, "HSE06, relaxed": 6.8}, "range_in_decades": 3.8}, "400 °C": {"prefactor_THz": 720.0, "log10_of_the_rate_per_second": {"r²SCAN": 9.5, "HSE06": 8.5, "DD-PBE0": 8.1, "HISS": 6.5, "HSE06, relaxed": 8.5}, "range_in_decades": 3.0}}, "notes": ["Its rates count the other saddle given too, while the barrier and the prefactor beside them are those of r²SCAN's highest alone. A height over it is from single points at both saddles, as the search left them, with spin tested only at a narrow gap. Relaxed HSE06 takes HSE06's."]}, {"hop": "the vacancy moves", "saddles_on_the_way": 4, "film's_change": {"furthest_move": "O by 1.86 Å", "move_over_0.5_Å": "5 O and 8 Zn", "bonds_broken": "8 Zn–O", "bonds_made": "10 Zn–O"}, "saddle": {"its_unstable_mode_moves_most": "Zn", "moving_O's_metals": "Zn at 1.89 Å (3 O), Zn at 2.01 Å (4 O), Zn at 2.15 Å (4 O), Zn at 2.26 Å (4 O), Zn at 2.34 Å (4 O)", "atoms_within_3.5_Å_of_the_moving_O_xyz": "O 0.00 0.00 0.00; Zn 0.30 -1.87 -0.01; Zn -0.96 0.08 1.77; Zn -0.17 2.14 -0.15; Zn 2.25 0.01 0.15; Zn -1.89 -0.04 -1.37; O -1.25 2.09 1.51; O -2.30 -1.68 -0.38; O 2.19 -2.05 -0.45; O 2.31 1.02 1.77; O 1.65 2.80 -0.25; O 0.49 -0.38 3.35", "imaginary_wavenumber_cm⁻¹": 44}, "end": {"metals_about_the_emptied_site": "Zn4"}, "end_over_the_start_eV": {"r²SCAN": 0.55, "HSE06": 0.67, "DD-PBE0": 0.74, "HISS": 1.01, "HSE06, relaxed": 0.67}, "barrier_eV": {"r²SCAN": 0.89, "HSE06": 1.07, "DD-PBE0": 1.18, "HISS": 1.58, "HSE06, relaxed": 1.07}, "barrier's_range_across_methods": {"eV": 0.69, "percent_of_their_mean": 59}, "zero-point_change_eV": -0.21, "rates": {"100 °C": {"prefactor_THz": 22000.0, "log10_of_the_rate_per_second": {"r²SCAN": 4.3, "HSE06": 1.9, "DD-PBE0": 0.3, "HISS": -5.0, "HSE06, relaxed": 1.9}, "range_in_decades": 9.3}, "250 °C": {"prefactor_THz": 8900.0, "log10_of_the_rate_per_second": {"r²SCAN": 7.3, "HSE06": 5.7, "DD-PBE0": 4.5, "HISS": 0.7, "HSE06, relaxed": 5.7}, "range_in_decades": 6.6}, "400 °C": {"prefactor_THz": 6100.0, "log10_of_the_rate_per_second": {"r²SCAN": 9.1, "HSE06": 7.8, "DD-PBE0": 6.9, "HISS": 3.9, "HSE06, relaxed": 7.8}, "range_in_decades": 5.2}}, "notes": ["Its prefactor is unusually large, as the modes are much softer at the saddle. The harmonic rate may be too high, or another of its saddles may limit it."]}, {"hop": "the vacancy moves", "saddles_on_the_way": 3, "film's_change": {"furthest_move": "O by 2.95 Å", "move_over_0.5_Å": "5 O, 1 Ga and 7 Zn", "bonds_broken": "1 Ga–O and 7 Zn–O", "bonds_made": "1 Ga–O and 8 Zn–O"}, "saddle": {"its_unstable_mode_moves_most": "Zn", "moving_O's_metals": "Zn at 1.86 Å (3 O), Zn at 2.01 Å (4 O), Ga at 2.05 Å (4 O), Zn at 2.34 Å (5 O)", "atoms_within_3.5_Å_of_the_moving_O_xyz": "O 0.00 0.00 0.00; Zn -0.63 -1.39 1.06; Zn -0.96 -0.74 -1.60; Ga 0.36 1.48 1.37; Zn -0.22 1.80 -1.48; O -0.68 2.47 0.31; O 1.56 0.48 2.31; O -1.97 0.99 -2.02; O 0.32 -2.09 -2.38; O 2.73 -1.64 0.27; O -2.44 -1.52 1.50; O 0.47 -2.60 2.07; O 1.51 2.07 -2.18; O -2.08 -2.34 -1.34; Zn 1.99 -2.38 -1.51; Zn -3.26 0.99 -0.55", "imaginary_wavenumber_cm⁻¹": 37}, "end": {"metals_about_the_emptied_site": "GaZn3"}, "end_over_the_start_eV": {"r²SCAN": 0.58, "HSE06": 0.71, "DD-PBE0": 0.78, "HISS": 1.05, "HSE06, relaxed": 0.7}, "barrier_eV": {"r²SCAN": 1.15, "HSE06": 1.33, "DD-PBE0": 1.41, "HISS": 1.69, "HSE06, relaxed": 1.33}, "barrier's_range_across_methods": {"eV": 0.54, "percent_of_their_mean": 39}, "zero-point_change_eV": -0.12, "rates": {"100 °C": {"prefactor_THz": 5200.0, "log10_of_the_rate_per_second": {"r²SCAN": 0.2, "HSE06": -2.3, "DD-PBE0": -3.3, "HISS": -7.1, "HSE06, relaxed": -2.3}, "range_in_decades": 7.3}, "250 °C": {"prefactor_THz": 3200.0, "log10_of_the_rate_per_second": {"r²SCAN": 4.5, "HSE06": 2.7, "DD-PBE0": 2.0, "HISS": -0.8, "HSE06, relaxed": 2.7}, "range_in_decades": 5.2}, "400 °C": {"prefactor_THz": 2600.0, "log10_of_the_rate_per_second": {"r²SCAN": 6.8, "HSE06": 5.4, "DD-PBE0": 4.9, "HISS": 2.8, "HSE06, relaxed": 5.4}, "range_in_decades": 4.1}}, "notes": ["Its prefactor is unusually large, as the modes are much softer at the saddle. The harmonic rate may be too high, or another of its saddles may limit it."]}, {"hop": "the vacancy moves", "saddles_on_the_way": 7, "at_the_highest": "a rearrangement on the way", "film's_change": {"furthest_move": "O by 3.13 Å", "move_over_0.5_Å": "11 O and 10 Zn", "bonds_broken": "12 Zn–O", "bonds_made": "14 Zn–O"}, "saddle": {"its_unstable_mode_moves_most": "Zn", "moving_O's_metals": "Zn at 1.82 Å (3 O), Zn at 2.06 Å (5 O), Zn at 2.22 Å (5 O)", "atoms_within_3.5_Å_of_the_moving_O_xyz": "O 0.00 0.00 0.00; Zn -1.08 1.06 1.02; Zn 1.73 -0.66 0.89; Zn 1.49 0.16 -1.63; Zn -0.95 -1.38 -1.99; Zn -1.27 1.40 -1.80; O 2.59 0.92 -0.12; O 2.00 -1.70 -0.92; O -0.07 0.29 -2.78; O -2.49 -0.11 -1.53; O -2.64 0.12 1.58; O -0.44 -3.01 -1.03; O 2.07 0.57 2.60; Zn -3.28 -0.95 0.07; Zn -1.75 -1.51 2.52", "imaginary_wavenumber_cm⁻¹": 58}, "end": {"metals_about_the_emptied_site": "Zn4"}, "end_over_the_start_eV": {"r²SCAN": 0.31, "HSE06": 0.38, "DD-PBE0": 0.44, "HISS": 0.7, "HSE06, relaxed": 0.38}, "barrier_eV": {"r²SCAN": 1.34, "HSE06": 1.53, "DD-PBE0": 1.6, "HISS": 1.88, "HSE06, relaxed": 1.53}, "barrier's_range_across_methods": {"eV": 0.54, "percent_of_their_mean": 34}, "zero-point_change_eV": -0.11, "other_saddles_that_slow_it": [{"over_r²SCAN's_highest_eV": {"r²SCAN": 0.0, "HSE06": 0.03, "DD-PBE0": 0.04, "HISS": 0.06}, "imaginary_wavenumber_cm⁻¹": 79, "zero-point_change_eV": -0.13, "prefactor_THz": {"100 °C": 1900.0, "250 °C": 1200.0, "400 °C": 920.0}}, {"over_r²SCAN's_highest_eV": {"r²SCAN": -0.06, "HSE06": -0.09, "DD-PBE0": -0.09, "HISS": -0.1}, "imaginary_wavenumber_cm⁻¹": 56, "zero-point_change_eV": -0.11, "prefactor_THz": {"100 °C": 480.0, "250 °C": 300.0, "400 °C": 250.0}}], "rates": {"100 °C": {"prefactor_THz": 680.0, "log10_of_the_rate_per_second": {"r²SCAN": -3.4, "HSE06": -6.1, "DD-PBE0": -7.1, "HISS": -11.1, "HSE06, relaxed": -6.1}, "range_in_decades": 7.7}, "250 °C": {"prefactor_THz": 430.0, "log10_of_the_rate_per_second": {"r²SCAN": 1.5, "HSE06": -0.4, "DD-PBE0": -1.1, "HISS": -3.9, "HSE06, relaxed": -0.3}, "range_in_decades": 5.4}, "400 °C": {"prefactor_THz": 360.0, "log10_of_the_rate_per_second": {"r²SCAN": 4.3, "HSE06": 2.8, "DD-PBE0": 2.3, "HISS": 0.1, "HSE06, relaxed": 2.8}, "range_in_decades": 4.2}}, "notes": ["Its rates count the other saddles given too, while the barrier and the prefactor beside them are those of r²SCAN's highest alone. A height over it is from single points at both saddles, as the search left them, with spin tested only at a narrow gap. Relaxed HSE06 takes HSE06's."]}]}, {"charge": "0", "start": {"vacant_O_site_in_the_perfect_film": {"its_metals_(and_how_many_O_each_has)": "Zn at 1.89 Å (3 O), Zn at 1.94 Å (4 O), Zn at 1.96 Å (4 O), Zn at 2.19 Å (5 O)", "Bader_charge_e": -1.26, "electron's_potential_energy_over_the_mean_at_O_eV": -0.08}, "trapped_electrons": {"of_the_highest_filled_level": "Zn with 2 O has 19% (and gains 0.69 e), Zn with 3 O has 11% (and gains 0.28 e), Zn with 3 O has 10% (and gains 0.20 e)", "closest_of_those_metals": "Zn–Zn at 2.39 Å, against 2.95 in the perfect film"}}, "search": "12 relaxations at neighbouring places, 21 NEBs and 23 saddles", "ionising": "It can give electrons to the conduction band. In r²SCAN the lowest such way found has its top 1.39 eV over the start. That is only an upper bound, and has no rate, since the band lies well over its true edge at this k-point.", "hops": [{"hop": "the vacancy moves", "saddles_on_the_way": 2, "at_the_highest": "a rearrangement on the way", "film's_change": {"furthest_move": "O by 2.52 Å", "move_over_0.5_Å": "2 O and 5 Zn", "bonds_broken": "5 Zn–O", "bonds_made": "6 Zn–O"}, "saddle": {"its_unstable_mode_moves_most": "Zn", "moving_O's_metals": "Zn at 1.96 Å (3 O), Zn at 1.97 Å (3 O), Zn at 2.04 Å (4 O), Zn at 2.04 Å (3 O)", "atoms_within_3.5_Å_of_the_moving_O_xyz": "O 0.00 0.00 0.00; Zn -1.88 0.23 0.52; Zn 0.38 1.86 0.51; Zn 1.30 -1.44 0.61; Zn 0.16 -0.62 -1.93; O 1.08 0.88 -2.62; O -2.61 -1.59 0.49; O 2.93 -0.97 -0.59; Zn -1.22 -2.97 0.17; O 2.22 -0.68 2.36; O -2.80 1.86 0.08; O 1.61 3.02 -0.37; Zn 2.84 0.96 -1.73; O -0.26 2.84 2.01", "imaginary_wavenumber_cm⁻¹": 94}, "end": {"trapped_electrons": {"of_the_highest_filled_level": "Zn with 2 O has 14% (and gains 0.45 e), Zn with 3 O has 13% (and gains 0.40 e), Zn with 4 O has 11% (and gains 0.34 e)", "closest_of_those_metals": "Zn–Zn at 2.56 Å, against 3.27 in the perfect film"}, "metals_about_the_emptied_site": "Zn4"}, "end_over_the_start_eV": {"r²SCAN": 0.41, "HSE06": 0.37, "DD-PBE0": 0.38, "HISS": 0.45, "HSE06, relaxed": 0.37}, "barrier_eV": {"r²SCAN": 1.32, "HSE06": 1.47, "DD-PBE0": 1.6, "HISS": 1.87, "HSE06, relaxed": 1.46}, "barrier's_range_across_methods": {"eV": 0.55, "percent_of_their_mean": 36}, "zero-point_change_eV": -0.07, "rates": {"100 °C": {"prefactor_THz": 620.0, "log10_of_the_rate_per_second": {"HSE06": -5.1, "DD-PBE0": -6.9, "HISS": -10.5, "HSE06, relaxed": -5.0}, "range_in_decades": 5.5}, "250 °C": {"prefactor_THz": 500.0, "log10_of_the_rate_per_second": {"HSE06": 0.5, "DD-PBE0": -0.7, "HISS": -3.4, "HSE06, relaxed": 0.6}, "range_in_decades": 3.9}, "400 °C": {"prefactor_THz": 450.0, "log10_of_the_rate_per_second": {"HSE06": 3.7, "DD-PBE0": 2.7, "HISS": 0.6, "HSE06, relaxed": 3.7}, "range_in_decades": 3.1}}, "notes": ["At the saddle, in r²SCAN, the highest filled level lies over the conduction edge or within 0.3 eV of it, so in a larger cell the band may take its electrons.", "At the saddle, in HISS, two electrons are unpaired, though the structure was found without spin."]}]}], "note_on_the_runs": "A run of rough relaxations has up to four, with the time of all and the steps of the longest.", "run_times": ["rough r²SCAN relaxations of a search, in our DFT code, 6 runs (149 atoms): 16 to 26 s each on one H200.", "rough r²SCAN bands, with their saddles and descents, in our DFT code, 67 runs (149 atoms): 76 to 1,317 s each on 8 vCPUs (AMD EPYC, Intel Xeon).", "r²SCAN saddle search and single point, in our DFT code, 6 runs (149 atoms): 194 to 323 s each on 8 vCPUs (AMD EPYC, Intel Xeon).", "single points in HSE06, DD-PBE0, HISS, with the search for lower states, in our DFT code, 6 runs (149 atoms): 35 to 68 s each on one H100.", "HSE06 saddle search and single point, in our DFT code, 3 runs (149 atoms): 24 to 28 s each on one H100.", "r²SCAN relaxation and single point, in our DFT code, 5 runs (149 atoms): 186 to 201 s each on 8 vCPUs (AMD EPYC, Intel Xeon).", "HSE06 relaxation and single point, in our DFT code, 3 runs (149 atoms): 19 to 39 s each on one H100.", "the whole cell's rough r²SCAN force constants, by finite differences, in our DFT code, 4 runs (149 atoms): 121 to 132 s each on one H200.", "the whole cell's rough r²SCAN force constants, by finite differences, in our DFT code, 7 runs (149 atoms): 131 to 165 s each on one H100.", "single points in HSE06, DD-PBE0, HISS, with the search for lower states, in our DFT code, 4 runs (149 atoms): 33 to 182 s each on one H200.", "HSE06 saddle search and single point, in our DFT code, 2 runs (149 atoms): 21 to 23 s each on one H200.", "HSE06 relaxation and single point, in our DFT code, 2 runs (149 atoms): 22 s each on one H200.", "single points in r²SCAN, HSE06, DD-PBE0, HISS, with the search for lower states, in our DFT code, 6 runs (149 atoms): 36 to 68 s each on one H100."]}